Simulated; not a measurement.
{"formula": "MgNi7Sb2", "space_group": "I4/mmm", "property": "plasma frequency and Fermi velocity", "method": {"name": "r²SCAN", "program": "The DFT code and BoltzTraP2 26.3.1", "known_error": "In our tests on 28 metals, its plasma frequencies missed the measured ones by 13% in the median and were mostly too high, most of all in the magnets Fe and FeSn, at 1.7 and 2.6 times the measured."}, "notes": ["BoltzTraP2 interpolated the bands from 1003 irreducible k-points. The sums over the Fermi surface are at 300 K, without spin–orbit coupling. The plasma frequency is Drude's, unscreened. All electrons are taken to have one mean free path λ, which isn't calculated. Correlations that make electrons heavier are left out.", "These are the figures of the magnetic order that is given, and can change much with that order."], "caution": "The crystal's structure or ground state is in some doubt; see the notes after the results.", "structure": {"cell": {"a": 3.618, "c": 21.394}, "sites": [["Mg", "2a", 0, 0, 0], ["Ni", "2b", 0, 0, 0.5], ["Ni", "4d", 0, 0.5, 0.25], ["Ni", "8g", 0, 0.5, 0.0836], ["Sb", "4e", 0, 0, 0.3331]], "relaxed_in": "r²SCAN", "starting_structure": "a guess, made by putting other elements into a known structure and scaling its cell"}, "values": {"plasma_frequency_eV": 4.19, "rms_fermi_velocity_1e5_m_per_s": 3.47, "resistivity_times_mean_free_path_1e-16_ohm_m2": 12.1, "lowest_plasma_frequency_eV": 4.15, "highest_plasma_frequency_eV": 4.27, "resistivity_times_mean_free_path_along_best_axis_1e-16_ohm_m2": 11.7, "resistivity_times_mean_free_path_along_worst_axis_1e-16_ohm_m2": 13.1, "spin_polarisation_of_current_percent": 10}, "ground_state": {"method": "r²SCAN", "program": "dft", "energy_above_hull_meV_per_atom": 164, "magnetic_order": "ferromagnetic", "kind_of_order_is_decided_in_this_method": false}, "notes_on_the_results": {"notes": ["The plasma frequency is 4.15 eV in the ab plane and 4.27 along c, with a root mean square of 4.19.", "The resistivity times λ is 11.7 × 10⁻¹⁶ Ω m² in the ab plane and 13.1 along c, with a harmonic mean of 12.1.", "The mean plasma frequency is 3.11 eV for the majority spin and 2.81 eV for the minority spin, which add in squares. In these sums the two spins have 0.21 and 0.57 states per eV and atom, with root-mean-square velocities of 4.91 and 2.74 × 10⁵ m/s. With one relaxation time, the current's spin polarisation is 10%, in favour of the majority spin.", "The remaining notes are on the crystal's structure and ground state.", "The magnetic order is undecided, since the lowest states are too close to rank with confidence. DFT often gives a metal weak moments that the real one lacks, so this one's may not be real."]}, "run_times": {"this_property": ["r²SCAN single point with band energies, 8 runs (10 atoms, 784 k-points, spin-polarised): from 14 s (bands at 72 k-points) to 58 s (bands at 501 k-points) on 16 vCPUs, summing to 3.9 min.", "BoltzTraP2, band interpolation and Boltzmann transport, 4 runs (10 atoms): from 9 s (17 bands, 72 irreducible k-points) to 15 s (19 bands, 1,003 irreducible k-points) on 4 vCPUs (AMD EPYC), summing to 45 s.", "Together these used 65 vCPU-minutes."]}}